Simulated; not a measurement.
{"material": "P6₃/mmc CuAlO₂(11-20) on Pca2₁ HfO₂(210)", "family": "junctions of semiconductors and insulators", "design": {"substrate": "HfO2 Pca2_1", "film": "CuAlO2 P6_3/mmc", "fit": 1}, "method": "One abrupt interface between two stoichiometric slabs in vacuum, at 0 K, with the film strained to the substrate. Indices are on the axes of each space group's standard setting. Each crystal was relaxed beforehand in r²SCAN+rVV10 in VASP. The learned potential PET-MAD ranked its faces and endings, and with D3 chose the arrangement, and but for magnetic metals and some other magnets set the film's thinning and inner displacements and each slab's far face, which DFT holds as they are. r²SCAN+rVV10 in our DFT code (PAW, 480 eV, dipole correction) relaxed up to 6 Å on each side of the interface, and the same atoms of each slab alone, for up to three pairs of endings. The values are those of the pair with the highest work of separation less the cost of its two cuts, which is the potential's less what the bare slabs gain in DFT. Band edges are those of the unstrained bulk crystals in HSE06, plus any spin–orbit shift from r²SCAN in VASP, lined up by the atoms' potentials in each slab's middle, and followed to the interface along any field there.", "check_against_measurements": {"summary": "The valence offsets were compared with published measurements on 103 pairs, whatever face was measured, and the conduction offsets on 40, many of them derived from measured gaps. They were 0.91 and 0.93 eV off (root mean square). Half of the valence offsets were within 0.38 eV, but 19 missed by over 1 eV, and the worst by 3.9 eV. Sorted afterwards, those with a face that is said to be made neutral by a partly filled plane, or with a warning of a field, did no better than predicting no change, and those with a gap of over 6 eV were about 1.2 eV off. The work and the dipole are unchecked. About a fifth of the library was added after this comparison: most of its magnets, ordered alloys and semimetals, every crystal of over 24 atoms, and those with Pr, Nd or a noble gas.", "properties": {"valence offset": {"bar": "missed, with a mean error in a change of 0.92 eV, against a bar of 0.35 and 1.76 for predicting no change", "least_change_taken_as_resolved": "0.95 eV"}, "conduction offset": {"bar": "missed, with a mean error in a change of 0.70 eV, against a bar of 0.35 and 1.42 for predicting no change", "least_change_taken_as_resolved": "0.95 eV"}}}, "warnings": ["Nothing tests how far the two crystals would react in time, or whether this interface could be grown. Other faces, endings or oxygen contents can give very different values."], "substrate": {"formula": "HfO2", "space_group": "Pca2_1", "lattice_lengths_A": [5.223, 5.015, 5.037], "face": "(210)", "cells_in_the_ending": 1, "outer_planes_before_relaxing": "HfO, HfO at 0.3 Å, O₃ at 0.7 Å, O₂ at 1.1 Å", "on_the_relaxed_bare_face": "each element's outermost atom lies at a depth of 0.0 Å for O and 0.7 Å for Hf", "hse06_gap_eV": 6.04, "r2scan_rvv10_gap_without_spin_orbit_coupling_eV": 4.95, "spin_orbit_coupling_included": true, "bare_ionisation_energy_eV": 7.77, "bare_electron_affinity_eV": 1.73}, "film": {"formula": "CuAlO2", "space_group": "P6_3/mmc", "lattice_lengths_A": [2.834, 2.834, 11.297], "face": "(11-20)", "cells_in_the_ending": 1, "outer_planes_before_relaxing": "Cu₂Al₂O₄, Cu₂Al₂O₄ at 1.4 Å, Cu₂Al₂O₄ at 2.8 Å", "on_the_relaxed_bare_face": "each element's outermost atom lies at a depth of 0.0 Å for O, 0.1 Å for Cu and 0.3 Å for Al", "note": "The lattice lengths are the unstrained crystal's, and the bare levels the strained film's.", "hse06_gap_eV": 3.5, "r2scan_rvv10_gap_without_spin_orbit_coupling_eV": 2.26, "spin_orbit_coupling_included": true, "bare_ionisation_energy_eV": 5.63, "bare_electron_affinity_eV": 2.12}, "fit": "1 cell of CuAlO₂(11-20) on 1 of HfO₂(210), with [1-100] along [001], in 57.0 Å² and 200 atoms; the film is strained by +2.6% and +0.1% in the plane and −0.6% along its normal", "values": {"valence_offset_eV": 1.79, "conduction_offset_eV": -0.75, "work_of_separation_J_per_m2": 2.14, "shortest_distance_across_A": 1.75, "interface_dipole_eV": -0.35, "alignment": "straddling (type I), with the lower conduction edge in CuAlO₂ and the higher valence edge in CuAlO₂"}, "standard_errors": {}, "definitions": {"valence_offset_eV": "The film's valence edge less the substrate's.", "conduction_offset_eV": "The film's conduction edge less the substrate's.", "work_of_separation_J_per_m2": "The energy to part the interface into two relaxed slabs, with the film still strained.", "shortest_distance_across_A": "The shortest distance between an atom of the substrate and one of the film.", "interface_dipole_eV": "How far joining raises the film's levels against the substrate's, from where a common vacuum level puts them."}, "search": ["the learned potential PET-MAD, with D3's dispersion, relaxed 32 placings, and has a work of separation of 2.21 J/m² for this one", "HfO₂ ends, before relaxing and in one cell of its face, in HfO, HfO at 0.3 Å, O₃ at 0.7 Å, O₂ at 1.1 Å", "CuAlO₂ ends, before relaxing and in one cell of its face, in Cu₂Al₂O₄, Cu₂Al₂O₄ at 1.4 Å, Cu₂Al₂O₄ at 2.8 Å"], "other_endings": [], "bonding": "shortest distance across 1.75 Å (Al–O, the film's atom first); contacts within 1.17 times their covalent radii and 0.7 Å of both atoms' shortest: Al–O 3.5 per nm² at 1.75–1.76 Å, O–Hf 3.5 per nm² at 2.12–2.15 Å", "structure": {"cell_A": [[5.037, 0.0, 0.0], [0.0, 11.308, 0.0], [0.0, 0.0, 50.4]], "symbols": "O Hf Hf O O O O O O Hf Hf O O Hf Hf O O O O O O Hf Hf O O Hf Hf O O O O O O Hf Hf O O Hf Hf O O O O O O Hf Hf O O Hf Hf O O O O O O Hf Hf O O Hf Hf O O O O O O Hf Hf O O Hf Hf O O O O O O Hf Hf O O Hf Hf O O O O O O Hf Hf O Cu Cu Al Al O O O O Cu Cu Al Al O O O O Cu Cu Al Al O O O O Cu Cu Al Al O O O O Cu Cu Al Al O O O O Cu Cu Al Al O O O O Cu Cu Al Al O O O O Cu Cu Al Al O O O O Cu Cu Al Al O O O O Cu Cu Al Al O O O O Cu Cu Al Al O O O O Cu Cu Al Al O O O O Cu Cu Al Al O O O O", "substrate_atoms": 96, "positions_from_the_learned_potential_A": [[0.89, 6.33, 6.9], [2.06, 5.0, 7.73], [0.14, 10.59, 7.57], [1.14, 0.82, 6.9], [1.35, 8.99, 7.68], [3.92, 8.88, 7.84], [0.92, 3.38, 7.87], [3.43, 3.36, 7.94], [3.42, 0.03, 8.26], [2.26, 1.74, 8.29], [0.12, 7.4, 8.41], [3.45, 6.15, 8.61], [0.9, 10.84, 9.38], [2.62, 9.5, 9.27], [4.83, 3.63, 9.56], [0.98, 5.5, 9.42], [1.15, 2.04, 9.99], [3.68, 1.97, 10.19], [1.32, 8.01, 10.11], [3.85, 7.97, 10.3], [3.19, 4.41, 10.61], [2.59, 6.34, 10.64], [4.98, 0.49, 10.96], [3.27, 10.61, 10.91], [0.64, 3.85, 11.63], [2.44, 2.75, 11.69], [0.01, 8.21, 11.98], [0.72, 10.09, 11.99], [1.26, 6.49, 12.29], [3.78, 6.42, 12.44], [1.26, 1.2, 12.48], [3.78, 1.12, 12.62], [3.21, 8.82, 12.9], [2.52, 10.73, 12.93], [0.0, 4.92, 13.23], [3.21, 3.81, 13.24], [0.69, 8.25, 14.0], [2.52, 7.14, 14.0], [0.0, 1.33, 14.31], [0.69, 3.24, 14.33], [1.26, 10.94, 14.61], [3.78, 10.86, 14.75], [1.26, 5.64, 14.8], [3.78, 5.57, 14.94], [3.21, 1.96, 15.22], [2.52, 3.87, 15.24], [0.0, 9.37, 15.55], [3.21, 8.26, 15.55], [0.69, 1.39, 16.31], [2.52, 0.28, 16.32], [0.0, 5.78, 16.62], [0.69, 7.69, 16.65], [1.26, 4.08, 16.93], [3.78, 4.0, 17.07], [1.26, 10.09, 17.11], [3.78, 10.02, 17.26], [3.21, 6.41, 17.53], [2.52, 8.32, 17.56], [0.0, 2.51, 17.86], [3.21, 1.4, 17.87], [0.69, 5.84, 18.63], [2.52, 4.73, 18.64], [0.0, 10.23, 18.94], [0.69, 0.83, 18.96], [1.26, 8.53, 19.24], [3.78, 8.45, 19.38], [1.26, 3.23, 19.43], [3.78, 3.16, 19.61], [3.23, 10.86, 19.88], [2.52, 1.45, 19.88], [5.01, 6.92, 20.17], [3.22, 5.79, 20.24], [0.72, 10.32, 20.96], [2.48, 9.18, 20.93], [0.05, 3.34, 21.25], [0.74, 5.24, 21.27], [1.3, 1.7, 21.56], [3.8, 1.61, 21.72], [1.22, 7.68, 21.72], [3.73, 7.6, 21.89], [3.5, 4.11, 22.47], [2.44, 5.95, 22.29], [5.02, 0.1, 22.56], [3.3, 10.14, 22.52], [0.92, 3.49, 23.27], [2.59, 2.23, 23.34], [4.89, 7.84, 23.54], [0.77, 9.65, 23.63], [1.07, 6.27, 23.91], [3.6, 6.22, 24.02], [1.28, 0.8, 23.95], [3.75, 0.69, 24.2], [3.56, 8.78, 24.88], [2.45, 10.45, 24.4], [4.8, 4.67, 24.35], [3.36, 3.33, 24.91], [2.13, 0.65, 43.44], [5.02, 6.31, 43.43], [3.58, 3.48, 43.24], [3.57, 9.13, 43.24], [2.11, 2.53, 43.5], [0.01, 4.43, 43.5], [0.0, 8.18, 43.5], [2.11, 10.09, 43.5], [4.44, 0.66, 41.97], [2.71, 6.31, 41.97], [1.06, 3.48, 42.19], [1.05, 9.14, 42.19], [4.47, 2.49, 42.02], [2.67, 4.47, 42.03], [2.67, 8.15, 42.02], [4.47, 10.12, 42.03], [1.91, 0.66, 40.65], [0.2, 6.31, 40.65], [3.57, 3.48, 40.59], [3.57, 9.14, 40.59], [1.91, 2.53, 40.66], [0.2, 4.44, 40.66], [0.2, 8.18, 40.66], [1.91, 10.09, 40.66], [4.41, 0.66, 39.22], [2.74, 6.31, 39.21], [1.05, 3.48, 39.25], [1.05, 9.14, 39.25], [4.41, 2.52, 39.22], [2.73, 4.45, 39.22], [2.73, 8.17, 39.22], [4.41, 10.1, 39.22], [1.89, 0.66, 37.82], [0.22, 6.31, 37.82], [3.57, 3.48, 37.82], [3.57, 9.14, 37.82], [1.89, 2.52, 37.82], [0.22, 4.45, 37.82], [0.22, 8.17, 37.82], [1.89, 10.1, 37.82], [4.41, 0.66, 36.41], [2.74, 6.31, 36.41], [1.06, 3.48, 36.41], [1.05, 9.14, 36.41], [4.41, 2.52, 36.41], [2.74, 4.45, 36.41], [2.74, 8.17, 36.41], [4.41, 10.1, 36.41], [1.89, 0.66, 35.0], [0.22, 6.31, 35.0], [3.57, 3.48, 35.0], [3.57, 9.14, 35.0], [1.89, 2.52, 35.0], [0.22, 4.45, 35.0], [0.22, 8.17, 35.0], [1.89, 10.1, 35.0], [4.41, 0.66, 33.59], [2.74, 6.31, 33.59], [1.06, 3.48, 33.59], [1.05, 9.14, 33.59], [4.41, 2.52, 33.59], [2.74, 4.45, 33.59], [2.74, 8.17, 33.59], [4.41, 10.1, 33.59], [1.89, 0.66, 32.18], [0.22, 6.31, 32.18], [3.57, 3.48, 32.18], [3.57, 9.14, 32.18], [1.89, 2.52, 32.18], [0.22, 4.45, 32.18], [0.22, 8.17, 32.19], [1.89, 10.1, 32.18], [4.41, 0.65, 30.77], [2.74, 6.31, 30.78], [1.03, 3.48, 30.76], [1.08, 9.13, 30.76], [4.39, 2.52, 30.78], [2.72, 4.45, 30.78], [2.76, 8.17, 30.78], [4.43, 10.1, 30.77], [1.9, 0.63, 29.4], [0.21, 6.29, 29.38], [3.51, 3.46, 29.38], [3.63, 9.12, 29.37], [1.86, 2.51, 29.42], [0.16, 4.42, 29.33], [0.25, 8.16, 29.39], [1.95, 10.07, 29.34], [4.43, 0.6, 27.98], [2.72, 6.25, 28.0], [0.96, 3.43, 27.89], [1.15, 9.09, 27.86], [4.35, 2.46, 27.97], [2.64, 4.41, 27.92], [2.79, 8.11, 27.97], [4.51, 10.05, 27.9], [1.94, 0.59, 26.83], [0.18, 6.24, 26.78], [3.38, 3.29, 26.65], [3.73, 8.92, 26.63], [1.83, 2.38, 26.74], [0.02, 4.41, 26.47], [0.28, 8.05, 26.65], [2.13, 10.08, 26.52]], "relaxed_positions_A": [[0.89, 6.33, 6.9], [2.06, 5.0, 7.73], [0.14, 10.59, 7.57], [1.14, 0.82, 6.9], [1.35, 8.99, 7.68], [3.92, 8.88, 7.84], [0.92, 3.38, 7.87], [3.43, 3.36, 7.94], [3.42, 0.03, 8.26], [2.26, 1.74, 8.29], [0.12, 7.4, 8.41], [3.45, 6.15, 8.61], [0.9, 10.84, 9.38], [2.62, 9.5, 9.27], [4.83, 3.63, 9.56], [0.98, 5.5, 9.42], [1.15, 2.04, 9.99], [3.68, 1.97, 10.19], [1.32, 8.01, 10.11], [3.85, 7.97, 10.3], [3.19, 4.41, 10.61], [2.59, 6.34, 10.64], [4.98, 0.49, 10.96], [3.27, 10.61, 10.91], [0.64, 3.85, 11.63], [2.44, 2.75, 11.69], [0.01, 8.21, 11.98], [0.72, 10.09, 11.99], [1.26, 6.49, 12.29], [3.78, 6.42, 12.44], [1.26, 1.2, 12.48], [3.78, 1.12, 12.62], [3.21, 8.82, 12.9], [2.52, 10.73, 12.93], [0.0, 4.92, 13.23], [3.21, 3.81, 13.24], [0.69, 8.25, 14.0], [2.52, 7.14, 14.0], [0.0, 1.33, 14.31], [0.69, 3.24, 14.33], [1.26, 10.94, 14.61], [3.78, 10.86, 14.75], [1.26, 5.64, 14.8], [3.78, 5.57, 14.94], [3.21, 1.96, 15.22], [2.52, 3.87, 15.24], [0.0, 9.37, 15.55], [3.21, 8.26, 15.55], [0.69, 1.39, 16.31], [2.52, 0.28, 16.32], [0.0, 5.78, 16.62], [0.69, 7.69, 16.65], [1.26, 4.08, 16.93], [3.78, 4.0, 17.07], [1.26, 10.09, 17.11], [3.78, 10.02, 17.26], [3.21, 6.41, 17.53], [2.52, 8.32, 17.56], [0.0, 2.51, 17.86], [3.21, 1.4, 17.87], [0.69, 5.84, 18.63], [2.52, 4.73, 18.64], [0.0, 10.23, 18.94], [0.69, 0.83, 18.96], [1.26, 8.53, 19.24], [3.78, 8.45, 19.38], [1.26, 3.23, 19.43], [3.78, 3.16, 19.6], [3.22, 10.86, 19.87], [2.52, 1.45, 19.88], [5.02, 6.92, 20.18], [3.2, 5.8, 20.23], [0.71, 10.31, 20.96], [2.49, 9.17, 20.94], [0.05, 3.34, 21.25], [0.72, 5.25, 21.27], [1.3, 1.7, 21.55], [3.81, 1.61, 21.71], [1.22, 7.68, 21.72], [3.74, 7.6, 21.89], [3.48, 4.1, 22.44], [2.44, 5.94, 22.29], [5.01, 0.09, 22.56], [3.29, 10.14, 22.52], [0.91, 3.49, 23.27], [2.59, 2.23, 23.33], [4.89, 7.83, 23.55], [0.77, 9.65, 23.62], [1.08, 6.26, 23.9], [3.61, 6.21, 24.01], [1.28, 0.8, 23.93], [3.75, 0.69, 24.2], [3.56, 8.77, 24.86], [2.43, 10.46, 24.42], [4.82, 4.67, 24.37], [3.35, 3.34, 24.9], [2.12, 0.64, 43.42], [5.02, 6.29, 43.42], [3.57, 3.46, 43.23], [3.57, 9.12, 43.23], [2.1, 2.51, 43.48], [0.0, 4.42, 43.49], [-0.0, 8.16, 43.48], [2.1, 10.07, 43.49], [4.44, 0.64, 41.95], [2.7, 6.29, 41.95], [1.05, 3.47, 42.18], [1.05, 9.12, 42.18], [4.47, 2.48, 42.01], [2.67, 4.45, 42.01], [2.67, 8.13, 42.01], [4.47, 10.11, 42.01], [1.91, 0.64, 40.63], [0.2, 6.29, 40.64], [3.57, 3.47, 40.57], [3.57, 9.12, 40.57], [1.9, 2.51, 40.64], [0.2, 4.42, 40.64], [0.2, 8.16, 40.64], [1.9, 10.08, 40.65], [4.41, 0.64, 39.2], [2.73, 6.29, 39.2], [1.05, 3.47, 39.24], [1.05, 9.12, 39.24], [4.41, 2.5, 39.2], [2.73, 4.43, 39.2], [2.73, 8.16, 39.2], [4.41, 10.08, 39.2], [1.89, 0.64, 37.8], [0.22, 6.29, 37.8], [3.57, 3.47, 37.8], [3.57, 9.12, 37.8], [1.89, 2.5, 37.8], [0.22, 4.43, 37.8], [0.21, 8.16, 37.8], [1.89, 10.09, 37.8], [4.4, 0.64, 36.39], [2.74, 6.29, 36.39], [1.05, 3.47, 36.39], [1.05, 9.12, 36.39], [4.4, 2.5, 36.39], [2.73, 4.43, 36.39], [2.73, 8.16, 36.4], [4.41, 10.09, 36.39], [1.89, 0.64, 34.99], [0.22, 6.29, 34.99], [3.57, 3.47, 34.99], [3.57, 9.12, 34.99], [1.89, 2.5, 34.99], [0.22, 4.43, 34.99], [0.21, 8.16, 34.99], [1.89, 10.09, 34.99], [4.4, 0.64, 33.58], [2.74, 6.29, 33.58], [1.05, 3.47, 33.58], [1.05, 9.12, 33.58], [4.4, 2.5, 33.58], [2.73, 4.43, 33.58], [2.73, 8.16, 33.58], [4.41, 10.09, 33.58], [1.89, 0.64, 32.17], [0.22, 6.29, 32.17], [3.57, 3.47, 32.17], [3.57, 9.12, 32.17], [1.89, 2.5, 32.17], [0.22, 4.43, 32.17], [0.21, 8.16, 32.17], [1.89, 10.09, 32.17], [4.4, 0.63, 30.77], [2.74, 6.29, 30.77], [1.03, 3.46, 30.76], [1.07, 9.11, 30.75], [4.38, 2.5, 30.77], [2.71, 4.43, 30.76], [2.75, 8.15, 30.77], [4.43, 10.08, 30.75], [1.89, 0.61, 29.41], [0.21, 6.27, 29.38], [3.51, 3.44, 29.37], [3.62, 9.1, 29.36], [1.85, 2.49, 29.4], [0.16, 4.39, 29.32], [0.25, 8.14, 29.37], [1.94, 10.04, 29.32], [4.42, 0.57, 27.98], [2.72, 6.23, 28.0], [0.96, 3.4, 27.89], [1.14, 9.06, 27.86], [4.35, 2.44, 27.96], [2.64, 4.39, 27.91], [2.78, 8.08, 27.95], [4.51, 10.02, 27.88], [1.93, 0.57, 26.84], [0.18, 6.22, 26.79], [3.38, 3.27, 26.64], [3.72, 8.89, 26.62], [1.83, 2.35, 26.73], [0.03, 4.39, 26.46], [0.28, 8.03, 26.62], [2.12, 10.06, 26.51]], "largest_force_eV_per_A": 0.013}, "run_times": ["structure search with the learned potential PET-MAD and D3 (200 atoms): 442 s on 16 vCPUs (Intel Xeon).", "r²SCAN+rVV10 potentials and edges of a bulk crystal in our DFT code, 2 runs (8 to 12 atoms): 6 to 10 s each on 16 vCPUs (Intel Xeon).", "HSE06 band edges of a bulk crystal in our DFT code, 2 runs (8 to 12 atoms): 10 to 11 s each on 16 vCPUs (AMD EPYC, Intel Xeon).", "r²SCAN+rVV10 relaxation of a slab in our DFT code, 3 runs (96 to 200 atoms): 156 to 1,438 s each on 16 vCPUs (Intel Xeon).", "r²SCAN+rVV10 single point of a slab in our DFT code, 3 runs (96 to 200 atoms): 84 to 297 s each on 16 vCPUs (AMD EPYC, Intel Xeon)."]}